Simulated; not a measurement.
{"material": "Fm-3m Al(111) on I-42m Zr₃GeO₈(101)", "family": "metals on semiconductors and insulators", "design": {"substrate": "Zr3GeO8", "film": "Al", "fit": 1}, "method": "One abrupt interface between two stoichiometric slabs in vacuum, at 0 K, with the film strained to the substrate. Indices are on the axes of each space group's standard setting. Each crystal was relaxed beforehand in r²SCAN+rVV10 in VASP. The learned potential PET-MAD ranked its faces and endings, and with D3 chose the arrangement, and but for magnetic metals and some other magnets set the film's thinning and inner displacements and each slab's far face, which DFT holds as they are. r²SCAN+rVV10 in our DFT code (PAW, 480 eV, dipole correction) relaxed up to 6 Å on each side of the interface, and the same atoms of each slab alone, for up to three pairs of endings. The values are those of the pair with the highest work of separation less the cost of its two cuts, which is the potential's less what the bare slabs gain in DFT. Band edges are those of the unstrained bulk crystals in HSE06, plus any spin–orbit shift from r²SCAN in VASP, lined up by the atoms' potentials in each slab's middle, and followed to the interface along any field there.", "check_against_measurements": {"summary": "The barriers were compared with published measurements on 249 pairs, whatever face was measured and with a pair's two barriers related by its measured gap, and were 0.45 eV off for electrons and 0.53 for holes (root mean square), with the largest misses on wide gaps. Their differences between two substrates under one metal beat predicting none, though for electrons only narrowly without the gaps of over 5 eV, but those between two metals on one substrate didn't: they were 0.44 eV off against 0.38, though 70% of those measured at 0.2 eV or more had the right sign. The works were compared with those of 62 pairs, mostly from liquid drops on ceramics or glass and then raised by 28% (the median by which the solid metals' calculated surface energies exceed their liquids' measured surface tensions), and were 0.76 J/m² too high on average, most of all on nitrides, SiC and diamond, and their differences were worse than predicting none (1.04 against 0.54 J/m²). The dipole is unchecked. Where two metals' barriers were calculated to differ by 0.65 eV or more, the measured difference was typically a third of that, so a ranking of metals is the calculation's, and may not hold in real contacts. The 25 electron barriers that were calculated at 0.6 eV or less, with 1.5 eV or more for holes, were 0.5 eV too low on average. About a fifth of the library was added after this comparison: most of its magnets, ordered alloys and semimetals, every crystal of over 24 atoms, and those with Pr, Nd or a noble gas. Eleven electron barriers with those metals, seven of them Cr's, were then 0.77 eV off, or 0.43 without Cr on BN, which was 2.2 eV too low. Three more were stopped unfinished.", "properties": {"electron barrier": {"bar": "missed, with an error in a change of substrate of 0.63 eV, against a bar of 0.40 and 1.31 for predicting no change", "least_change_taken_as_resolved": "0.65 eV"}, "hole barrier": {"bar": "missed, with an error in a change of substrate of 0.80 eV, against a bar of 0.40 and 1.71 for predicting no change", "least_change_taken_as_resolved": "0.8 eV"}}, "failed": {"a barrier's change between two metals on one substrate": "an error of 0.44 eV, against a bar of 0.40 and 0.38 for predicting no change", "work of separation": "an error in a change of 1.04 J/m², against a bar of 0.45 and 0.54 for predicting no change"}}, "known_limit": "Against measurements of liquid metals on crystals with a gap, this method's works of separation did worse than predicting no change. They are those of ideal, clean faces, and can be many times the measured ones, above all on diamond, SiC and nitrides. Our DFT code often warns that a k-mesh, which is shifted off Γ, lacks the crystal's symmetry. For 107 bulk crystals with that warning, the HSE06 gaps were within 0.1 eV of VASP's. Its effect on the slabs is untested.", "warnings": ["Nothing tests how far the two crystals would react in time, or whether this interface could be grown. Other faces, endings or oxygen contents can give very different values."], "caution": "Some of these results are doubtful; see the notes after them.", "substrate": {"formula": "Zr3GeO8", "space_group": "I-42m", "lattice_lengths_A": [5.009, 5.009, 10.454], "face": "(101)", "cells_in_the_ending": 1, "outer_planes_before_relaxing": "ZrO, O₂ at 0.8 Å, Ge at 1.4 Å, O₂ at 2.0 Å", "on_the_relaxed_bare_face": "each element's outermost atom lies at a depth of 0.0 Å for O, 0.6 Å for Zr and 1.2 Å for Ge", "hse06_gap_eV": 5.72, "r2scan_rvv10_gap_without_spin_orbit_coupling_eV": 4.58, "spin_orbit_coupling_included": true, "bare_ionisation_energy_eV": 7.28, "bare_electron_affinity_eV": 1.57}, "film": {"formula": "Al", "space_group": "Fm-3m", "lattice_lengths_A": [3.978, 3.978, 3.978], "face": "(111)", "cells_in_the_ending": 1, "outer_planes_before_relaxing": "Al, Al at 2.3 Å", "note": "The lattice lengths are the unstrained crystal's, and the bare levels the strained film's.", "bare_work_function_eV": 4.23}, "fit": "8 cells of Al(111) on 2 of Zr₃GeO₈(101), with [1-21] along [010], in 58.1 Å² and 144 atoms; the film is strained by +3.0% and +2.8% in the plane and −2.1% along its normal", "values": {"electron_barrier_eV": 1.05, "hole_barrier_eV": 4.67, "work_of_separation_J_per_m2": 1.45, "shortest_distance_across_A": 1.84, "interface_dipole_eV": 1.61}, "standard_errors": {}, "definitions": {"electron_barrier_eV": "The substrate's conduction edge less the Fermi level.", "hole_barrier_eV": "The Fermi level less the substrate's valence edge.", "work_of_separation_J_per_m2": "The energy to part the interface into two relaxed slabs, with the film still strained.", "shortest_distance_across_A": "The shortest distance between an atom of the substrate and one of the film.", "interface_dipole_eV": "How far joining raises the film's levels against the substrate's, from where a common vacuum level puts them."}, "search": ["the learned potential PET-MAD, with D3's dispersion, relaxed 48 placings of 3 pairs of endings, and has a work of separation of 1.83 J/m² for this one", "Zr₃GeO₈ ends, before relaxing and in one cell of its face, in ZrO, O₂ at 0.8 Å, Ge at 1.4 Å, O₂ at 2.0 Å"], "other_endings": ["in the same DFT with Zr₃GeO₈ ending in O, ZrO at 0.6 Å, ZrO at 1.5 Å, O at 1.8 Å (the cut goes through a plane of O₂, and leaves it partly filled, with O), which ranks 0.07 J/m² behind: electron barrier 1.09 eV, hole barrier 4.62 eV, dipole +0.96 eV and work of separation 1.56 J/m², with a bare ionisation energy of 7.89 eV for Zr₃GeO₈ and Al–O nearest across (its joined cell's furthest atom, of Al, moved 1.42 Å; less sure, for a rearranged joined cell and the start of a reaction or of mixing)", "in the same DFT with Zr₃GeO₈ ending in ZrO, O at 0.3 Å, ZrO at 1.2 Å, O₂ at 1.8 Å, which ranks 0.12 J/m² behind: electron barrier 1.43 eV, hole barrier 4.29 eV, dipole +1.07 eV and work of separation 1.34 J/m², with a bare ionisation energy of 7.44 eV for Zr₃GeO₈ and Al–O nearest across (its joined cell's furthest atom, of Al, moved 0.56 Å)"], "bonding": "shortest distance across 1.84 Å (Al–O, the film's atom first); contacts within 1.17 times their covalent radii and 0.7 Å of both atoms' shortest: Al–O 8.6 per nm² at 1.84–1.92 Å, Al–Zr 8.6 per nm² at 2.94–3.16 Å", "structure": {"cell_A": [[5.009, 0.0, 0.0], [0.0, 11.592, 0.0], [0.0, 0.0, 44.8]], "symbols": "O Zr O O Zr O O Ge O O Zr O O Zr O O Zr O O Ge O O Zr O O Zr O O Zr O O Ge O O Zr O O Zr O O Zr O O Ge O O Zr O O Zr O O Zr O O Ge O O Zr O O Zr O O Zr O O Ge O O Zr O O Zr O O Zr O O Ge O O Zr O O Zr O O Zr O O Ge O O Zr O Al Al Al Al Al Al Al Al Al Al Al Al Al Al Al Al Al Al Al Al Al Al Al Al Al Al Al Al Al Al Al Al Al Al Al Al Al Al Al Al Al Al Al Al Al Al Al Al", "substrate_atoms": 96, "positions_from_the_learned_potential_A": [[1.46, 1.52, 6.91], [0.29, 3.01, 7.57], [0.95, 4.84, 7.24], [3.69, 4.41, 8.24], [2.46, 0.46, 8.27], [4.07, 1.76, 8.74], [1.43, 2.84, 9.2], [2.61, 4.14, 9.6], [1.48, 5.36, 10.15], [1.53, 0.38, 10.16], [5.0, 1.65, 10.68], [3.62, 3.61, 10.93], [0.96, 3.16, 11.71], [0.01, 5.1, 11.83], [3.49, 1.23, 11.98], [1.07, 0.77, 12.71], [2.5, 2.74, 12.95], [4.02, 4.03, 13.43], [1.44, 4.87, 13.52], [0.0, 0.39, 14.08], [3.94, 1.69, 14.64], [1.52, 2.54, 14.73], [0.0, 3.82, 15.21], [1.07, 0.0, 15.45], [0.99, 5.34, 16.17], [2.5, 1.47, 16.34], [3.49, 3.39, 16.51], [1.07, 2.93, 17.23], [2.5, 4.91, 17.47], [1.52, 0.39, 17.94], [3.94, 1.24, 18.04], [0.0, 2.55, 18.6], [3.97, 3.86, 19.19], [1.54, 4.7, 19.28], [2.48, 0.19, 19.69], [1.07, 2.14, 19.97], [3.49, 1.7, 20.7], [2.53, 3.61, 20.83], [3.56, 5.52, 21.03], [1.16, 5.1, 21.73], [4.99, 1.24, 21.98], [1.55, 2.47, 22.47], [3.96, 3.44, 22.69], [0.21, 4.61, 23.14], [1.8, 0.15, 24.17], [4.26, 1.16, 23.83], [2.67, 2.25, 24.17], [1.5, 4.3, 24.35], [3.97, 7.32, 6.91], [2.79, 8.81, 7.57], [3.45, 10.64, 7.24], [1.18, 10.21, 8.24], [4.97, 6.25, 8.27], [1.57, 7.55, 8.74], [3.94, 8.64, 9.2], [0.1, 9.93, 9.6], [3.98, 11.16, 10.15], [4.03, 6.18, 10.16], [2.49, 7.44, 10.68], [1.12, 9.4, 10.93], [3.47, 8.96, 11.71], [2.52, 10.9, 11.83], [0.98, 7.02, 11.98], [3.57, 6.56, 12.71], [0.0, 8.54, 12.95], [1.52, 9.82, 13.43], [3.94, 10.67, 13.52], [2.5, 6.18, 14.08], [1.44, 7.49, 14.64], [4.02, 8.34, 14.73], [2.5, 9.62, 15.21], [3.57, 5.8, 15.45], [3.49, 11.14, 16.17], [0.0, 7.26, 16.34], [0.99, 9.19, 16.51], [3.57, 8.73, 17.23], [0.0, 10.7, 17.47], [4.02, 6.19, 17.94], [1.44, 7.04, 18.04], [2.5, 8.35, 18.6], [1.47, 9.67, 19.21], [4.06, 10.53, 19.34], [0.02, 5.99, 19.67], [3.57, 7.95, 19.97], [0.99, 7.54, 20.72], [0.02, 9.46, 20.9], [1.08, 11.32, 21.15], [3.66, 10.89, 21.92], [2.55, 7.03, 21.86], [4.02, 8.31, 22.42], [1.38, 9.27, 22.83], [2.67, 10.42, 23.31], [4.17, 5.97, 23.71], [1.76, 6.87, 23.81], [0.07, 7.98, 24.13], [3.79, 9.74, 24.54], [3.01, 2.69, 37.89], [2.18, 1.25, 35.61], [3.86, 1.25, 33.37], [3.02, 2.7, 31.12], [2.17, 1.2, 28.91], [3.92, 1.14, 26.77], [3.01, 5.59, 37.89], [2.18, 4.15, 35.61], [3.86, 4.15, 33.37], [3.02, 5.6, 31.12], [2.19, 4.18, 28.87], [3.8, 4.0, 26.65], [0.51, 4.14, 37.89], [4.69, 2.7, 35.61], [1.35, 2.7, 33.37], [0.52, 4.15, 31.12], [4.7, 2.69, 28.93], [1.33, 2.65, 26.76], [3.01, 8.49, 37.89], [2.18, 7.04, 35.61], [3.86, 7.05, 33.37], [3.02, 8.5, 31.12], [2.16, 7.05, 28.87], [3.86, 7.08, 26.75], [0.51, 7.04, 37.89], [4.69, 5.6, 35.61], [1.35, 5.6, 33.37], [0.52, 7.05, 31.12], [4.74, 5.57, 28.82], [2.67, 5.65, 24.82], [3.01, 11.39, 37.89], [2.18, 9.94, 35.61], [3.86, 9.95, 33.37], [3.02, 11.4, 31.12], [2.22, 10.0, 28.86], [3.87, 10.0, 26.38], [0.51, 9.94, 37.89], [4.69, 8.49, 35.61], [1.35, 8.5, 33.37], [0.52, 9.95, 31.12], [4.72, 8.54, 28.9], [1.36, 8.64, 26.71], [0.51, 1.24, 37.89], [4.69, 11.39, 35.61], [1.35, 11.4, 33.37], [0.52, 1.25, 31.12], [4.73, 11.35, 28.9], [1.43, 11.58, 26.04]], "relaxed_positions_A": [[1.46, 1.52, 6.91], [0.29, 3.01, 7.57], [0.95, 4.84, 7.24], [3.69, 4.41, 8.24], [2.46, 0.46, 8.27], [4.07, 1.76, 8.74], [1.43, 2.84, 9.2], [2.61, 4.14, 9.6], [1.48, 5.36, 10.15], [1.53, 0.38, 10.16], [5.0, 1.65, 10.68], [3.62, 3.61, 10.93], [0.96, 3.16, 11.71], [0.01, 5.1, 11.83], [3.49, 1.23, 11.98], [1.07, 0.77, 12.71], [2.5, 2.74, 12.95], [4.02, 4.03, 13.43], [1.44, 4.87, 13.52], [0.0, 0.39, 14.08], [3.94, 1.69, 14.64], [1.52, 2.54, 14.73], [0.0, 3.82, 15.21], [1.07, 0.0, 15.45], [0.99, 5.34, 16.17], [2.5, 1.47, 16.34], [3.49, 3.39, 16.51], [1.07, 2.93, 17.23], [2.5, 4.91, 17.47], [1.52, 0.39, 17.94], [3.94, 1.24, 18.04], [0.0, 2.55, 18.6], [3.95, 3.85, 19.15], [1.53, 4.7, 19.23], [2.48, 0.2, 19.74], [1.1, 2.16, 19.93], [3.51, 1.71, 20.68], [2.51, 3.61, 20.84], [3.5, 5.54, 20.99], [1.08, 5.08, 21.67], [4.98, 1.26, 22.02], [1.56, 2.47, 22.44], [3.96, 3.44, 22.62], [0.16, 4.64, 23.12], [1.7, 0.15, 24.11], [4.15, 1.13, 23.77], [2.64, 2.31, 24.21], [1.47, 4.32, 24.28], [3.97, 7.32, 6.91], [2.79, 8.81, 7.57], [3.45, 10.64, 7.24], [1.18, 10.21, 8.24], [4.97, 6.25, 8.27], [1.57, 7.55, 8.74], [3.94, 8.64, 9.2], [0.1, 9.93, 9.6], [3.98, 11.16, 10.15], [4.03, 6.18, 10.16], [2.49, 7.44, 10.68], [1.12, 9.4, 10.93], [3.47, 8.96, 11.71], [2.52, 10.9, 11.83], [0.98, 7.02, 11.98], [3.57, 6.56, 12.71], [0.0, 8.54, 12.95], [1.52, 9.82, 13.43], [3.94, 10.67, 13.52], [2.5, 6.18, 14.08], [1.44, 7.49, 14.64], [4.02, 8.34, 14.73], [2.5, 9.62, 15.21], [3.57, 5.8, 15.45], [3.49, 11.14, 16.17], [0.0, 7.26, 16.34], [0.99, 9.19, 16.51], [3.57, 8.73, 17.23], [0.0, 10.7, 17.47], [4.02, 6.19, 17.94], [1.44, 7.04, 18.04], [2.5, 8.35, 18.6], [1.45, 9.66, 19.16], [4.05, 10.53, 19.29], [0.02, 6.0, 19.71], [3.58, 7.96, 19.94], [1.0, 7.54, 20.7], [0.02, 9.47, 20.9], [1.04, 11.34, 21.11], [3.6, 10.88, 21.84], [2.54, 7.05, 21.9], [4.02, 8.32, 22.38], [1.4, 9.26, 22.75], [2.63, 10.45, 23.29], [4.08, 5.98, 23.64], [1.7, 6.86, 23.78], [0.03, 8.01, 24.15], [3.75, 9.77, 24.5], [3.0, 2.63, 37.96], [2.17, 1.18, 35.68], [3.85, 1.19, 33.44], [3.01, 2.64, 31.19], [2.16, 1.14, 28.96], [3.86, 1.12, 26.78], [3.0, 5.53, 37.96], [2.17, 4.08, 35.68], [3.85, 4.09, 33.44], [3.01, 5.53, 31.19], [2.16, 4.15, 28.9], [3.77, 3.98, 26.64], [0.5, 4.08, 37.96], [4.67, 2.63, 35.68], [1.34, 2.64, 33.44], [0.51, 4.09, 31.19], [4.67, 2.63, 28.98], [1.3, 2.57, 26.81], [3.0, 8.42, 37.96], [2.17, 6.98, 35.68], [3.85, 6.98, 33.44], [3.01, 8.43, 31.19], [2.14, 6.99, 28.9], [3.83, 7.07, 26.75], [0.5, 6.97, 37.96], [4.67, 5.53, 35.68], [1.34, 5.53, 33.44], [0.51, 6.98, 31.19], [4.71, 5.52, 28.83], [2.62, 5.66, 24.83], [3.0, 11.32, 37.96], [2.17, 9.88, 35.68], [3.85, 9.88, 33.44], [3.01, 11.33, 31.19], [2.23, 9.94, 28.87], [3.83, 9.98, 26.36], [0.5, 9.87, 37.96], [4.67, 8.43, 35.68], [1.34, 8.43, 33.44], [0.51, 9.88, 31.19], [4.69, 8.47, 28.93], [1.32, 8.64, 26.71], [0.5, 1.18, 37.96], [4.67, 11.33, 35.68], [1.34, 11.33, 33.44], [0.51, 1.19, 31.19], [4.73, 11.28, 28.91], [1.37, 11.54, 26.0]], "largest_force_eV_per_A": 0.055}, "notes_on_the_results": {"warnings": ["The joined cell has rearranged, moving an atom of Al in Al by 2.3 Å, and another search could end elsewhere.", "The crystals have begun to react or mix, and the values include that. These atoms have lost at least half of their shortest bonds to their own crystal, and are bonded to the other: 1 Al of Al (from Al to O)."]}, "run_times": ["structure search with the learned potential PET-MAD and D3 (144 atoms): 393 s on 16 vCPUs (Intel Xeon).", "r²SCAN+rVV10 potentials and edges of a bulk crystal in our DFT code (12 atoms): 9 s on 16 vCPUs (Intel Xeon).", "HSE06 band edges of a bulk crystal in our DFT code (12 atoms): 13 s on 16 vCPUs (AMD EPYC).", "r²SCAN+rVV10 relaxation of a slab in our DFT code, 7 runs (48 to 144 atoms): 22 to 491 s each on 16 vCPUs (AMD EPYC, Intel Xeon).", "r²SCAN+rVV10 single point of a slab in our DFT code, 7 runs (48 to 144 atoms): 25 to 251 s each on 16 vCPUs (AMD EPYC)."]}